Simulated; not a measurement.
{"subject": "Diffusion of Ge in place of Al, with one Al vacancy, along the Σ5 (310)[001] symmetric tilt boundary of IrAl (CsCl type)", "series": ["Vacancies, alone or with a guest, diffusing along the Σ5 (310)[001] symmetric tilt boundary of IrAl (CsCl type), in which the moving element changes", "Diffusion of Ge in place of Al, with one Al vacancy, along grain boundaries of IrAl (CsCl type), in which the boundary changes"], "method": "Plane-wave PAW r²SCAN, at a cutoff of 570 eV, with no spin–orbit coupling, zero-point energy, tunnelling or entropy. The periodic cell has 156 sites and one defect, 9.0 Å from its images. Its size is fixed, as are the atoms at its second boundary, 12.8 Å away. The perfect crystal's cell has 128 sites, and meshes that are about as dense. A learned potential proposed the defect's forms and the hops between them, some of several atoms at once, within about 4.5 Å of the boundary. An optimiser of ours then relaxed on r²SCAN's forces the forms that might be lowest, and the forms and saddles of the lowest routes, aiming at 0.03 eV/Å, on 4 k-points and with a Gaussian smearing of 0.25 eV. Those runs had no spin. It passed by those of the host's hops that the potential, corrected by the case's DFT results, put about 0.3 eV or more under their route's top. Hops in which atoms pass from site to site in a ring round the cell, or that take an antisite about half its width from the rest of the defect, were left out. Each relaxed hop was traced from end to end, in steps that move no atom by more than about 1 Å, so a short one may have no points but its ends and its top. No frequencies were calculated. Each energy is a single point on 26 k-points, with a search for lower electronic states, extrapolated from a smearing of 0.15 eV. There the program solves a few k-points and interpolates to the rest, and the search's trials take a coarser mesh. The other methods are such single points on r²SCAN's deciding structures, on 26 k-points, scaled to their own volume of IrAl: PBEsol (330 eV, lengths × 0.9984) and RPBE (330 eV, lengths × 1.0128). Lengths, charges and moments are r²SCAN's. A route is a chain of hops that carries Ge on without end, at least partly along the named direction, and its migration barrier is its highest point over that defect's lowest form. A guest and its vacancy or extra atom travel together, within about half the cell's width, so routes on which they part are left out. Of the host's atoms only Al was sent from site to site, so forms and routes with antisites weren't sought, though any that turned up count. They could raise or lower the barrier. Each migration barrier counts from the lowest state in its own cell, so where the boundary binds the mover it can have a higher one than the crystal and still carry more.", "known_errors": "In random cases without a gap, a second search, twice as hard and on another potential, changed the easiest direction's value by 0.03 eV on average (2% of the mean value), and by over 0.1 eV in 4 of 32, and the other direction's by 0.02 eV on average (1% of the mean value), and by over 0.1 eV in 3 of 32. In tests, mostly of metals' grain boundaries, a new search in a cell of about twice the area changed the easiest direction's value by 0.15 eV on average (8% of the mean value), and by over 0.1 eV in 7 of 12, and the other direction's by 0.13 eV on average (6% of the mean value), and by over 0.1 eV in 3 of 11. One ordered boundary or interface at 0 K isn't a real one, which is more disordered and has many routes. Perfect IrAl is barely stable against vacancies, and in r²SCAN slightly unstable. ", "lab_check": "Too few measurements could be compared to pass or fail our migration barriers in conducting compounds. The mean error of r²SCAN was 1.56 eV for 3 loosely measured activation energies of guests in films of TiN (205% of their size, with all of ours too high). Such measurements disagree widely, and a film may have open gaps between its grains.", "clean_boundary": {"method": "r²SCAN", "crystal": "CsCl type", "sigma": 5, "disorientation_deg": 36.87, "energy_J_m2": 1.369, "excess_volume_A": 0.5, "work_of_separation_J_m2": 3.67, "roomiest_hole_radius_A": 2.25, "roomiest_hole_radius_in_the_bulk_A": 1.67, "repeat_in_coincidence_cells": 1, "found_by": "A search of 1,011 trials on interatomic potentials, ranked by the learned PET-MAD, varied the grains' slide, the boundary's number of atoms and its repeat, at the crystal's composition. r²SCAN relaxed the lowest candidates, and this is the lowest of those that ended soundly, or the simplest that ties with it."}, "in_the_perfect_crystal": [{"defect": "Ge in place of Al, with one Al vacancy", "searched": {"PET-MAD": {"starts": 20, "forms": 4, "paths": 5}, "r²SCAN": {"forms": 2, "paths": 2}}, "forms": [{"form": "A", "Ge": {"neighbours_A": {"Ir": [2.53, 2.53, 2.53, 2.53, 2.63, 2.63, 2.64, 2.64], "Al": [3.02, 3.02, 3.02, 3.02, 3.13]}, "next_atom_beyond_those_A": 4.12, "Voronoi_volume_A3": 13.7, "from_the_nearest_Al_site_A": 0.11, "Bader_charge_e": 0.7}, "emptiest_Al_site_before_it_was_emptied": {"neighbours_A": {"Ir": [2.59, 2.59, 2.59, 2.59, 2.59, 2.59, 2.59, 2.59], "Al": [2.99, 2.99, 2.99, 2.99, 2.99, 2.99]}, "next_atom_beyond_those_A": 4.23, "Voronoi_volume_A3": 13.4}, "nearest_atom_to_that_site_now_A": 2.6, "Ge_to_that_A": 2.89, "over_the_lowest_form_eV": {"r²SCAN": 0.0}}, {"form": "B", "Ge": {"neighbours_A": {"Ir": [2.55, 2.55, 2.58, 2.58, 2.58, 2.58, 2.6, 2.6], "Al": [3.01, 3.01, 3.01, 3.01, 3.05, 3.05]}, "next_atom_beyond_those_A": 4.21, "Voronoi_volume_A3": 13.3, "from_the_nearest_Al_site_A": 0.03, "Bader_charge_e": 0.72}, "emptiest_Al_site_before_it_was_emptied": {"neighbours_A": {"Ir": [2.59, 2.59, 2.59, 2.59, 2.59, 2.59, 2.59, 2.59], "Al": [2.99, 2.99, 2.99, 2.99, 2.99, 2.99]}, "next_atom_beyond_those_A": 4.23, "Voronoi_volume_A3": 13.4}, "nearest_atom_to_that_site_now_A": 2.6, "Ge_to_that_A": 4.21, "over_the_lowest_form_eV": {"r²SCAN": 0.3}}], "main_hops": [{"hop": 1, "between_forms": ["A", "A"], "atoms_that_move_A": [["Ge", 2.78]], "Ge_at_the_top": {"neighbours_A": {"Ir": [2.3, 2.3, 2.3, 2.3]}, "next_atom_beyond_those_A": 3.33, "Voronoi_volume_A3": 17.2, "Bader_charge_e": 0.8}, "top_over_its_two_ends_eV": {"r²SCAN": [1.65, 1.65]}, "top_over_the_lowest_form_eV": {"r²SCAN": 1.65}}, {"hop": 2, "between_forms": ["A", "B"], "atoms_that_move_A": [["Al", 2.87]], "Al_at_the_top": {"neighbours_A": {"Ir": [2.3, 2.3, 2.31, 2.31]}, "next_atom_beyond_those_A": 3.28, "Voronoi_volume_A3": 17.3, "Bader_charge_e": 2.19}, "top_over_its_two_ends_eV": {"r²SCAN": [2.62, 2.32]}, "top_over_the_lowest_form_eV": {"r²SCAN": 2.62}}], "lowest_route_in_any_direction": {"hops_in_a_repeat": 5, "repeat_A": 2.99, "highest_hop": 2, "migration_barrier_eV": {"r²SCAN": 2.62, "PBEsol": 2.55, "RPBE": 2.31}}}], "at_the_boundary": [{"defect": "Ge in place of Al, with one Al vacancy", "searched": {"PET-MAD": {"starts": 91, "forms": 78, "paths": 123}, "r²SCAN": {"forms": 18, "paths": 12, "further_tops_looked_at": 1}}, "forms": [{"form": "A", "Ge": {"height_A": 1.26, "neighbours_A": {"Ir": [2.45, 2.51, 2.55, 2.6, 2.68, 2.71], "Al": [2.52, 2.92, 2.93]}, "next_atom_beyond_those_A": 3.16, "Voronoi_volume_A3": 15.1, "from_the_nearest_Al_site_A": 0.13, "Bader_charge_e": 0.25}, "emptiest_Al_site_before_it_was_emptied": {"height_A": 1.3, "neighbours_A": {"Ir": [2.52, 2.52, 2.55, 2.55, 2.64, 2.64], "Al": [2.6, 2.88, 2.92, 2.99, 2.99, 3.11]}, "next_atom_beyond_those_A": 3.96, "Voronoi_volume_A3": 14.5}, "nearest_atom_to_that_site_now_A": 2.28, "Ge_to_that_A": 2.87, "over_the_lowest_form_eV": {"r²SCAN": 0.0}}, {"form": "B", "Ge": {"height_A": 0.95, "neighbours_A": {"Ir": [2.53, 2.53, 2.58, 2.59, 2.72, 2.73], "Al": [3.05, 3.05, 3.05, 3.05, 3.17]}, "next_atom_beyond_those_A": 3.69, "Voronoi_volume_A3": 17.7, "from_the_nearest_Al_site_A": 0.35, "Bader_charge_e": 0.59}, "emptiest_Al_site_before_it_was_emptied": {"height_A": 1.3, "neighbours_A": {"Ir": [2.52, 2.52, 2.55, 2.55, 2.64, 2.64], "Al": [2.6, 2.88, 2.92, 2.99, 2.99, 3.11]}, "next_atom_beyond_those_A": 3.96, "Voronoi_volume_A3": 14.5}, "nearest_atom_to_that_site_now_A": 2.25, "Ge_to_that_A": 2.25, "over_the_lowest_form_eV": {"r²SCAN": 0.23}}, {"form": "C", "Ge": {"height_A": 1.23, "neighbours_A": {"Ir": [2.5, 2.52, 2.52, 2.55, 2.62, 2.64], "Al": [2.52, 2.94, 2.95, 3.04, 3.05, 3.2]}, "next_atom_beyond_those_A": 3.98, "Voronoi_volume_A3": 14.4, "from_the_nearest_Al_site_A": 0.08, "Bader_charge_e": 0.26}, "emptiest_Al_site_before_it_was_emptied": {"height_A": 1.3, "neighbours_A": {"Ir": [2.52, 2.52, 2.55, 2.55, 2.64, 2.64], "Al": [2.6, 2.88, 2.92, 2.99, 2.99, 3.11]}, "next_atom_beyond_those_A": 3.96, "Voronoi_volume_A3": 14.5}, "nearest_atom_to_that_site_now_A": 2.22, "Ge_to_that_A": 3.91, "over_the_lowest_form_eV": {"r²SCAN": 0.33}}, {"form": "D", "Ge": {"height_A": 2.0, "neighbours_A": {"Ir": [2.46, 2.46, 2.66, 2.66, 2.68, 2.68, 2.74, 2.74], "Al": [3.01, 3.01, 3.06, 3.19]}, "next_atom_beyond_those_A": 3.92, "Voronoi_volume_A3": 14.7, "from_the_nearest_Al_site_A": 0.09, "Bader_charge_e": 0.61}, "emptiest_Al_site_before_it_was_emptied": {"height_A": 3.09, "neighbours_A": {"Ir": [2.49, 2.49, 2.6, 2.6, 2.61, 2.61, 2.63, 2.63]}, "next_atom_beyond_those_A": 2.96, "Voronoi_volume_A3": 13.4}, "nearest_atom_to_that_site_now_A": 2.42, "Ge_to_that_A": 2.93, "over_the_lowest_form_eV": {"r²SCAN": 1.47}}, {"form": "E", "Ge": {"height_A": 0.09, "neighbours_A": {"Ir": [2.6, 2.61, 2.65, 2.66, 2.74, 2.75, 2.76, 2.77], "Al": [3.03, 3.03, 3.12, 3.18, 3.32]}, "next_atom_beyond_those_A": 4.2, "Voronoi_volume_A3": 15.7, "from_the_nearest_Al_site_A": 0.1, "Bader_charge_e": 0.49}, "emptiest_Al_site_before_it_was_emptied": {"height_A": 3.09, "neighbours_A": {"Ir": [2.49, 2.49, 2.6, 2.6, 2.61, 2.61, 2.63, 2.63]}, "next_atom_beyond_those_A": 2.96, "Voronoi_volume_A3": 13.4}, "nearest_atom_to_that_site_now_A": 2.41, "Ge_to_that_A": 3.15, "over_the_lowest_form_eV": {"r²SCAN": 1.56}}, {"form": "F", "Ge": {"height_A": 1.88, "neighbours_A": {"Ir": [2.49, 2.52, 2.64, 2.66, 2.67, 2.71, 2.74, 2.8], "Al": [2.99, 3.02, 3.04, 3.11]}, "next_atom_beyond_those_A": 3.26, "Voronoi_volume_A3": 14.9, "from_the_nearest_Al_site_A": 0.1, "Bader_charge_e": 0.62}, "emptiest_Al_site_before_it_was_emptied": {"height_A": 3.09, "neighbours_A": {"Ir": [2.49, 2.49, 2.6, 2.6, 2.61, 2.61, 2.63, 2.63]}, "next_atom_beyond_those_A": 2.96, "Voronoi_volume_A3": 13.4}, "nearest_atom_to_that_site_now_A": 2.39, "Ge_to_that_A": 4.22, "over_the_lowest_form_eV": {"r²SCAN": 1.67}}, {"form": "G", "Ge": {"height_A": 3.0, "neighbours_A": {"Ir": [2.45, 2.45, 2.58, 2.58, 2.63, 2.63, 2.65, 2.65], "Al": [2.99, 3.03, 3.03, 3.06, 3.12]}, "next_atom_beyond_those_A": 4.09, "Voronoi_volume_A3": 13.7, "from_the_nearest_Al_site_A": 0.1, "Bader_charge_e": 0.69}, "emptiest_Al_site_before_it_was_emptied": {"height_A": 0.0, "neighbours_A": {"Ir": [2.71, 2.71, 2.71, 2.71, 2.73, 2.73, 2.73, 2.73], "Al": [2.99, 2.99, 3.11, 3.11, 3.24, 3.24]}, "next_atom_beyond_those_A": 4.27, "Voronoi_volume_A3": 15.9}, "nearest_atom_to_that_site_now_A": 2.7, "Ge_to_that_A": 3.14, "over_the_lowest_form_eV": {"r²SCAN": 1.73}}], "main_hops": [{"hop": 1, "between_forms": ["A", "A"], "atoms_that_move_A": [["Ge", 2.75]], "Ge_at_the_top": {"height_A": 1.05, "neighbours_A": {"Ir": [2.35, 2.35, 2.38], "Al": [2.71, 2.72]}, "next_atom_beyond_those_A": 3.1, "Voronoi_volume_A3": 18.0, "Bader_charge_e": 0.33}, "top_over_its_two_ends_eV": {"r²SCAN": [0.53, 0.53]}, "top_over_the_lowest_form_eV": {"r²SCAN": 0.53}}, {"hop": 2, "between_forms": ["B", "C"], "atoms_that_move_A": [["Al", 2.85]], "Al_at_the_top": {"height_A": 0.87, "neighbours_A": {"Ir": [2.3, 2.42, 2.49], "Al": [2.61], "Ge": [2.67]}, "next_atom_beyond_those_A": 3.06, "Voronoi_volume_A3": 17.7, "Bader_charge_e": 2.03}, "top_over_its_two_ends_eV": {"r²SCAN": [1.05, 0.95]}, "top_over_the_lowest_form_eV": {"r²SCAN": 1.28}}, {"hop": 3, "between_forms": ["E", "G"], "atoms_that_move_A": [["Ge", 3.05]], "Ge_at_the_top": {"height_A": 1.68, "neighbours_A": {"Ir": [2.27, 2.27, 2.34, 2.34]}, "next_atom_beyond_those_A": 3.17, "Voronoi_volume_A3": 18.3, "Bader_charge_e": 0.78}, "top_over_its_two_ends_eV": {"r²SCAN": [1.74, 1.57]}, "top_over_the_lowest_form_eV": {"r²SCAN": 3.3}}, {"hop": 4, "between_forms": ["D", "F"], "atoms_that_move_A": [["Al", 2.91]], "Al_at_the_top": {"height_A": 3.01, "neighbours_A": {"Ir": [2.29, 2.29, 2.35, 2.52], "Al": [2.9, 2.92]}, "next_atom_beyond_those_A": 3.46, "Voronoi_volume_A3": 17.2, "Bader_charge_e": 2.2}, "top_over_its_two_ends_eV": {"r²SCAN": [2.48, 2.29]}, "top_over_the_lowest_form_eV": {"r²SCAN": 3.96}}], "lowest_route_along_[001]": {"hops_in_a_repeat": 5, "repeat_A": {"[001]": 2.99, "[1-30]": 0.0}, "highest_hop": 2, "migration_barrier_eV": {"r²SCAN": 1.28, "PBEsol": 1.23, "RPBE": 1.11}}, "lowest_route_along_[1-30]": {"hops_in_a_repeat": 25, "repeat_A": {"[001]": 2.99, "[1-30]": 9.47}, "highest_hop": 4, "migration_barrier_eV": {"r²SCAN": 3.96, "PBEsol": 3.9, "RPBE": 3.51}}}], "result": {"in the perfect crystal": {"migration_barrier_eV": {"r²SCAN": 2.62, "PBEsol": 2.55, "RPBE": 2.31}}, "along [001]": {"migration_barrier_eV": {"r²SCAN": 1.28, "PBEsol": 1.23, "RPBE": 1.11}}, "along [1-30]": {"migration_barrier_eV": {"r²SCAN": 3.96, "PBEsol": 3.9, "RPBE": 3.51}}, "easiest_direction_less_the_perfect_crystal_eV": {"r²SCAN": -1.33, "PBEsol": -1.32, "RPBE": -1.19}, "with_the_segregation_energy_counted": {"about": "That difference plus the segregation energy is the change in the activation energy of the flux that this defect carries, while it's dilute and in equilibrium with the perfect crystal. A strongly bound one soon fills its sites, and then gains less. Another defect may carry more."}, "log10_rates": {"about": "The common logarithm of (kT/h) exp(−E/kT), per second, with that migration barrier as E. The prefactor is assumed, and entropies and correlation are left out, so it may be off by a few powers of ten. It's for a defect that is already there.", "at_100_C": {"easiest direction": {"r²SCAN": -4.4, "PBEsol": -3.7, "RPBE": -2.1, "spread": 2.3}, "perfect crystal": {"r²SCAN": -22.5, "PBEsol": -21.5, "RPBE": -18.3, "spread": 4.2}}, "at_400_C": {"easiest direction": {"r²SCAN": 3.6, "PBEsol": 3.9, "RPBE": 4.8, "spread": 1.2}, "perfect crystal": {"r²SCAN": -6.5, "PBEsol": -5.9, "RPBE": -4.1, "spread": 2.4}}}}, "structures": {"of": "Ge in place of Al, with one Al vacancy, at the boundary, relaxed in r²SCAN", "cell_A": [[8.9808, 0.0, 0.0], [0.0, 9.4666, 0.0], [0.0, 0.0, 25.6128]], "boundary_at_z_A": 12.81, "symbols": "Ir Ir Ir Ir Ir Ir Ir Ir Ir Al Al Al Al Al Al Al Al Al Al Al Al Al Al Al Ir Ir Ir Ir Ir Ir Ir Ir Ir Ir Ir Ir Ir Ir Ir Ir Ir Ir Ir Ir Ir Ir Ir Ir Ir Ir Ir Ir Ir Ir Ir Ir Ir Ir Ir Ir Ir Ir Ir Ir Ir Ir Ir Ir Ir Ir Ir Ir Ir Ir Ir Ir Ir Ir Ir Ir Ir Ir Ir Ir Ir Ir Ir Ir Ir Ir Ir Ir Ir Al Al Al Al Al Al Al Al Al Al Al Al Al Al Al Al Al Al Al Al Al Al Al Al Al Al Al Al Al Al Al Al Al Al Al Al Al Al Al Al Al Al Al Al Al Al Al Al Al Al Al Al Al Al Al Al Al Al Al Al Al Ge", "lowest_form_A": [[0.0, 9.08, 0.0], [0.0, 6.04, 1.29], [0.0, 6.04, 24.32], [2.99, 9.08, 0.0], [2.99, 6.04, 1.29], [2.99, 6.04, 24.32], [5.99, 9.08, 0.0], [5.99, 6.04, 1.29], [5.99, 6.04, 24.32], [1.5, 4.19, 0.0], [1.5, 1.36, 1.3], [1.5, 7.98, 1.96], [1.5, 7.98, 23.66], [1.5, 1.36, 24.31], [4.49, 4.19, 0.0], [4.49, 1.36, 1.3], [4.49, 7.98, 1.96], [4.49, 7.98, 23.66], [4.49, 1.36, 24.31], [7.48, 4.19, 0.0], [7.48, 1.36, 1.3], [7.48, 7.98, 1.96], [7.48, 7.98, 23.66], [7.48, 1.36, 24.31], [0.0, 3.26, 2.1], [0.0, 0.39, 3.09], [-0.0, 7.09, 4.06], [-0.0, 4.24, 5.01], [-0.0, 1.41, 5.93], [-0.0, 8.06, 6.94], [-0.0, 5.23, 7.84], [-0.0, 2.38, 8.78], [0.01, 9.06, 9.8], [0.01, 6.24, 10.75], [-0.0, 3.43, 11.52], [0.0, 0.43, 12.8], [-0.0, 3.43, 14.09], [0.0, 6.21, 14.87], [0.01, 9.07, 15.86], [0.0, 2.38, 16.84], [0.0, 5.23, 17.78], [0.0, 8.06, 18.68], [0.0, 1.41, 19.69], [0.0, 4.25, 20.6], [0.0, 7.09, 21.55], [0.0, 0.39, 22.52], [0.0, 3.26, 23.51], [2.99, 3.26, 2.1], [2.99, 0.4, 3.09], [2.99, 7.09, 4.06], [2.99, 4.24, 5.0], [2.99, 1.41, 5.92], [3.0, 8.06, 6.92], [3.0, 5.23, 7.82], [3.0, 2.38, 8.77], [3.0, 9.06, 9.75], [2.96, 6.17, 10.73], [3.0, 3.39, 11.52], [2.97, 0.55, 12.86], [3.0, 3.42, 14.09], [3.02, 6.23, 14.82], [3.01, 9.06, 15.83], [3.0, 2.38, 16.84], [3.0, 5.24, 17.78], [3.0, 8.06, 18.68], [3.0, 1.41, 19.69], [2.99, 4.25, 20.61], [2.99, 7.09, 21.55], [2.99, 0.39, 22.52], [2.99, 3.26, 23.51], [5.99, 3.26, 2.1], [5.99, 0.4, 3.09], [5.99, 7.09, 4.06], [5.99, 4.24, 5.0], [5.99, 1.41, 5.92], [5.98, 8.05, 6.92], [5.98, 5.23, 7.82], [5.98, 2.39, 8.77], [5.96, 9.06, 9.74], [6.0, 6.16, 10.74], [5.98, 3.39, 11.53], [6.02, 0.5, 12.85], [5.99, 3.43, 14.09], [5.98, 6.23, 14.84], [5.97, 9.06, 15.84], [5.99, 2.39, 16.84], [5.99, 5.24, 17.78], [5.99, 8.06, 18.68], [5.99, 1.41, 19.69], [5.99, 4.25, 20.61], [5.99, 7.09, 21.55], [5.99, 0.39, 22.52], [5.99, 3.26, 23.52], [1.5, 5.18, 3.1], [1.49, 2.36, 4.01], [1.5, 8.96, 5.01], [1.5, 6.16, 5.94], [1.5, 3.31, 6.91], [1.51, 0.5, 7.88], [1.5, 7.1, 8.81], [1.5, 4.31, 9.75], [1.5, 1.5, 10.83], [1.51, 5.23, 12.81], [1.5, 8.11, 14.06], [1.49, 1.5, 14.77], [1.51, 4.31, 15.87], [1.51, 7.11, 16.76], [1.51, 0.51, 17.75], [1.5, 3.32, 18.71], [1.5, 6.17, 19.68], [1.5, 8.96, 20.61], [1.5, 2.36, 21.6], [1.5, 5.18, 22.52], [4.49, 5.18, 3.1], [4.49, 2.36, 4.01], [4.49, 8.96, 5.0], [4.49, 6.16, 5.93], [4.49, 3.31, 6.9], [4.49, 0.51, 7.84], [4.49, 7.12, 8.91], [4.49, 4.29, 9.74], [4.5, 1.42, 10.89], [4.49, 5.27, 12.76], [4.51, 8.13, 13.78], [4.5, 1.49, 14.77], [4.49, 4.31, 15.87], [4.49, 7.12, 16.74], [4.49, 0.51, 17.76], [4.49, 3.32, 18.71], [4.49, 6.16, 19.68], [4.49, 8.96, 20.61], [4.49, 2.36, 21.6], [4.49, 5.18, 22.52], [7.48, 5.18, 3.1], [7.49, 2.36, 4.01], [7.48, 8.96, 5.01], [7.48, 6.16, 5.94], [7.48, 3.31, 6.91], [7.47, 0.5, 7.88], [7.47, 7.11, 8.85], [7.47, 4.32, 9.75], [7.47, 1.48, 10.83], [7.36, 8.13, 11.52], [7.48, 5.28, 12.79], [7.49, 8.13, 14.08], [7.49, 1.5, 14.76], [7.48, 4.31, 15.87], [7.48, 7.11, 16.77], [7.48, 0.51, 17.75], [7.49, 3.32, 18.71], [7.49, 6.17, 19.68], [7.49, 8.96, 20.61], [7.49, 2.36, 21.6], [7.48, 5.18, 22.52], [1.62, 8.12, 11.54]], "top_of_the_easiest_route_A": [[0.0, 9.08, 0.0], [0.0, 6.04, 1.29], [0.0, 6.04, 24.32], [2.99, 9.08, 0.0], [2.99, 6.04, 1.29], [2.99, 6.04, 24.32], [5.99, 9.08, 0.0], [5.99, 6.04, 1.29], [5.99, 6.04, 24.32], [1.5, 4.19, 0.0], [1.5, 1.36, 1.3], [1.5, 7.98, 1.96], [1.5, 7.98, 23.66], [1.5, 1.36, 24.31], [4.49, 4.19, 0.0], [4.49, 1.36, 1.3], [4.49, 7.98, 1.96], [4.49, 7.98, 23.66], [4.49, 1.36, 24.31], [7.48, 4.19, 0.0], [7.48, 1.36, 1.3], [7.48, 7.98, 1.96], [7.48, 7.98, 23.66], [7.48, 1.36, 24.31], [0.0, 3.27, 2.1], [0.0, 0.41, 3.09], [0.0, 7.12, 4.06], [0.01, 4.28, 5.01], [0.01, 1.45, 5.92], [0.01, 8.11, 6.93], [0.02, 5.28, 7.84], [0.01, 2.45, 8.76], [0.02, 9.13, 9.74], [0.03, 6.31, 10.77], [0.01, 3.5, 11.52], [-0.02, 0.56, 12.73], [-0.02, 3.33, 14.1], [-0.04, 6.11, 14.9], [0.0, 9.0, 15.85], [-0.02, 2.32, 16.86], [-0.01, 5.18, 17.81], [-0.01, 8.01, 18.7], [-0.01, 1.37, 19.7], [-0.01, 4.21, 20.62], [-0.0, 7.07, 21.56], [-0.0, 0.38, 22.53], [-0.0, 3.25, 23.52], [3.0, 3.27, 2.09], [3.0, 0.41, 3.09], [3.0, 7.12, 4.06], [3.0, 4.28, 5.01], [3.0, 1.45, 5.92], [3.0, 8.11, 6.93], [3.0, 5.29, 7.85], [3.0, 2.46, 8.77], [3.0, 9.13, 9.78], [3.0, 6.41, 10.94], [3.01, 3.5, 11.54], [3.02, 0.6, 12.68], [2.99, 3.29, 14.12], [2.97, 6.0, 15.01], [2.98, 8.99, 15.89], [2.98, 2.31, 16.86], [2.98, 5.17, 17.82], [2.98, 8.01, 18.7], [2.99, 1.37, 19.7], [2.99, 4.21, 20.62], [2.99, 7.07, 21.56], [2.99, 0.38, 22.53], [2.99, 3.25, 23.51], [5.99, 3.27, 2.1], [5.99, 0.41, 3.09], [5.99, 7.12, 4.06], [5.99, 4.28, 5.01], [5.99, 1.45, 5.91], [5.99, 8.11, 6.92], [5.99, 5.29, 7.84], [6.0, 2.45, 8.76], [6.01, 9.14, 9.7], [6.01, 6.28, 10.76], [6.0, 3.49, 11.52], [6.04, 0.6, 12.73], [5.98, 3.34, 14.1], [5.98, 6.13, 14.89], [5.96, 9.0, 15.85], [5.98, 2.33, 16.86], [5.98, 5.18, 17.81], [5.98, 8.01, 18.7], [5.98, 1.37, 19.69], [5.98, 4.21, 20.62], [5.98, 7.07, 21.56], [5.98, 0.38, 22.53], [5.98, 3.25, 23.52], [1.5, 5.2, 3.1], [1.5, 2.39, 4.0], [1.5, 8.99, 5.0], [1.5, 6.2, 5.93], [1.51, 3.36, 6.9], [1.52, 0.57, 7.85], [1.53, 7.17, 8.85], [1.53, 4.4, 9.77], [1.5, 1.6, 10.8], [1.5, 5.21, 12.94], [1.48, 1.36, 14.77], [1.45, 4.19, 15.9], [1.47, 7.07, 16.73], [1.48, 0.44, 17.76], [1.49, 3.26, 18.72], [1.49, 6.12, 19.69], [1.49, 8.93, 20.61], [1.49, 2.33, 21.6], [1.49, 5.16, 22.52], [4.49, 5.2, 3.09], [4.5, 2.39, 4.0], [4.5, 8.99, 5.0], [4.5, 6.2, 5.93], [4.5, 3.36, 6.9], [4.49, 0.57, 7.84], [4.48, 7.17, 8.88], [4.49, 4.4, 9.77], [4.52, 1.58, 10.81], [4.67, 8.28, 11.61], [4.5, 5.24, 12.9], [3.13, 7.87, 13.68], [4.5, 1.36, 14.77], [4.51, 4.2, 15.9], [4.49, 7.07, 16.74], [4.49, 0.44, 17.75], [4.48, 3.26, 18.72], [4.48, 6.12, 19.69], [4.49, 8.93, 20.61], [4.49, 2.33, 21.6], [4.49, 5.16, 22.52], [7.49, 5.2, 3.1], [7.49, 2.39, 4.0], [7.49, 8.99, 5.0], [7.49, 6.21, 5.94], [7.49, 3.37, 6.9], [7.5, 0.57, 7.82], [7.5, 7.16, 8.84], [7.5, 4.37, 9.74], [7.5, 1.58, 10.82], [7.46, 8.22, 11.53], [7.48, 5.28, 12.86], [7.47, 8.08, 14.11], [7.48, 1.41, 14.81], [7.47, 4.28, 15.87], [7.47, 7.06, 16.77], [7.48, 0.42, 17.71], [7.48, 3.27, 18.71], [7.48, 6.13, 19.69], [7.48, 8.93, 20.61], [7.48, 2.34, 21.6], [7.48, 5.16, 22.52], [1.39, 8.25, 11.69]]}, "run_times": ["search for forms and paths on the learned potential PET-MAD (155 atoms): 1,204 s on 16 vCPUs (AMD EPYC).", "r²SCAN relaxations of forms, paths and saddles in the DFT code, 9 runs (155 atoms): 21 to 109 s each on one H100.", "force constants on the learned potential PET-MAD, from which DFT's optimiser starts, 8 runs (155 atoms): 35 to 191 s each on 8 vCPUs (AMD EPYC, Intel Xeon).", "search for forms and paths on the learned potential PET-MAD, 8 runs (127 to 155 atoms): 2 to 122 s each on 8 vCPUs (AMD EPYC, Intel Xeon).", "r²SCAN single point, with a search for lower electronic states, in the DFT code, 15 runs (127 to 155 atoms): 39 to 48 s each on one H100.", "PBEsol stresses of the perfect crystal, for its lattice, in the DFT code (2 atoms): 8 s on 16 vCPUs (AMD EPYC).", "PBEsol single point, with a search for lower electronic states, in the DFT code, 5 runs (127 to 155 atoms): 17 to 22 s each on one H100.", "RPBE stresses of the perfect crystal, for its lattice, in the DFT code (2 atoms): 8 s on 16 vCPUs (AMD EPYC).", "RPBE single point, with a search for lower electronic states, in the DFT code, 5 runs (127 to 155 atoms): 18 to 19 s each on one H100.", "r²SCAN single point, with a search for lower electronic states, in the DFT code, 2 runs (128 to 156 atoms): 322 to 903 s each on 16 vCPUs (AMD EPYC).", "PBEsol single point, with a search for lower electronic states, in the DFT code (156 atoms): 20 s on one H200.", "RPBE single point, with a search for lower electronic states, in the DFT code (156 atoms): 16 s on one H200.", "r²SCAN relaxations of forms, paths and saddles in the DFT code, 4 runs (127 atoms): 373 to 496 s each on 8 vCPUs (AMD EPYC 9755).", "PBEsol single point, with a search for lower electronic states, in the DFT code (128 atoms): 93 s on 16 vCPUs (AMD EPYC).", "RPBE single point, with a search for lower electronic states, in the DFT code (128 atoms): 83 s on 16 vCPUs (AMD EPYC)."]}